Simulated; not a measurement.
{"formula": "Gd5O4(TeO3)2Br3", "space_group": "C2/m", "property": "band gap", "method": {"name": "HSE06, without phonons or spin–orbit coupling, but for the values that name the coupling", "program": "dft", "known_error": "In our tests on crystals other than halides to which it gave 4 to 6 eV, HSE06 missed 14 measured band gaps by 0.4 eV on average, nearly always too narrow, and 28 edges of absorption by as much, either way."}, "notes": ["Whether the gap is direct is judged in the zone of the magnetic cell, which is twice as large as the crystal's primitive cell and folds its bands.", "That is with the moments along c, and is only an estimate, since a magnet's band edges may be other states in the two methods.", "The remaining notes are on the crystal's structure and ground state.", "r²SCAN can choose the wrong magnetic order, or give one to a crystal that really has none."], "caution": "The crystal's structure or ground state is in some doubt; see the notes after the results.", "structure": {"cell": {"a": 12.487, "b": 5.581, "c": 10.329, "beta": 92.01}, "sites": [["Gd", "2a", 0, 0, 0], ["Gd", "4i", 0.293, 0, 0.0988], ["Gd", "4i", 0.3942, 0, 0.7804], ["Te", "4i", 0.0797, 0, 0.6823], ["Br", "2d", 0, 0.5, 0.5], ["Br", "4i", 0.1782, 0, 0.3574], ["O", "4i", 0.2212, 0, 0.7371], ["O", "8j", 0.0462, 0.2437, 0.8038], ["O", "8j", 0.1468, 0.2521, 0.0554]], "relaxed_in": "r²SCAN", "starting_structure": "a guess, made by putting other elements into another crystal's structure, and relaxing or resizing it with learned potentials"}, "values": {"band_gap_eV": 4.59, "gap_type": "indirect, but nearly direct", "least_direct_gap_eV": 4.61, "band_gap_with_spin_orbit_eV": 4.53}, "ground_state": {"method": "r²SCAN", "program": "dft", "energy_above_hull_meV_per_atom": 0, "band_gap_eV": 3.79, "band_gap_with_spin_orbit_eV": 3.72, "magnetic_order": "antiferromagnetic", "kind_of_order_is_decided_in_this_method": false}, "notes_on_the_results": {"notes": ["The gap with spin–orbit coupling is HSE06's, less the 0.06 eV that the coupling takes from the gap in r²SCAN on this structure.", "The remaining notes are on the crystal's structure and ground state.", "The magnetic order is undecided, since the lowest states are too close to rank with confidence."]}, "run_times": {"this_property": ["HSE06 single point with band energies (40 atoms, 10 k-points, bands at 9 k-points, spin-polarised): 1.8 min on 32 vCPUs (Intel Xeon)."]}}